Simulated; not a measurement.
{"formula": "Rb4RhAsCl12", "space_group": "P4/mmm", "property": "plasma frequency and Fermi velocity", "method": {"name": "r²SCAN+rVV10", "program": "The DFT code and BoltzTraP2 26.3.1", "known_error": "In our tests on 28 metals, its plasma frequencies missed the measured ones by 13% in the median and were mostly too high, most of all in the magnets Fe and FeSn, at 1.7 and 2.6 times the measured."}, "notes": ["BoltzTraP2 interpolated the bands from 126 irreducible k-points. The sums over the Fermi surface are at 300 K, without spin–orbit coupling. The plasma frequency is Drude's, unscreened. All electrons are taken to have one mean free path λ, which isn't calculated. Correlations that make electrons heavier are left out.", "These are the figures of the magnetic order that is given, and can change much with that order.", "The remaining notes are on the crystal's structure and ground state.", "Without a U, r²SCAN+rVV10 can turn an insulating oxide or halide with moments into a metal.", "r²SCAN+rVV10 can give a metal moments that are too large, or that the real one lacks, and can choose the wrong order."], "caution": "The crystal's structure or ground state is in some doubt; see the notes after the results.", "values": {"plasma_frequency_eV": 0.79, "rms_fermi_velocity_1e5_m_per_s": 1.54, "resistivity_times_mean_free_path_1e-16_ohm_m2": 123, "lowest_plasma_frequency_eV": 0.44, "highest_plasma_frequency_eV": 0.92, "resistivity_times_mean_free_path_along_best_axis_1e-16_ohm_m2": 91.0, "resistivity_times_mean_free_path_along_worst_axis_1e-16_ohm_m2": 416, "spin_polarisation_of_current_percent": -38}, "structure": {"cell": {"a": 6.9, "c": 9.841}, "sites": [["Rb", "4i", 0, 0.5, 0.2348], ["Rh", "1a", 0, 0, 0], ["As", "1d", 0.5, 0.5, 0.5], ["Cl", "2g", 0, 0, 0.2393], ["Cl", "2h", 0.5, 0.5, 0.2656], ["Cl", "4j", 0.2399, 0.2399, 0], ["Cl", "4k", 0.2635, 0.2635, 0.5]], "relaxed_in": "r²SCAN+rVV10", "starting_structure": "a guess, made by putting other elements into another crystal's structure, and relaxing or resizing it with learned potentials"}, "ground_state": {"method": "r²SCAN+rVV10", "program": "dft", "energy_above_hull_meV_per_atom": 0, "magnetic_order": "ferromagnetic", "kind_of_order_is_decided_in_this_method": false}, "notes_on_the_results": {"notes": ["The plasma frequency is 0.92 eV in the ab plane and 0.44 along c, with a root mean square of 0.79.", "The resistivity times λ is 91.0 × 10⁻¹⁶ Ω m² in the ab plane and 416 along c, with a harmonic mean of 123.", "The mean plasma frequency is 0.44 eV for the majority spin and 0.66 eV for the minority spin, which add in squares. In these sums the two spins have 0.07 and 0.19 states per eV and atom, with root-mean-square velocities of 1.63 and 1.50 × 10⁵ m/s. With one relaxation time, the current's spin polarisation is 38%, in favour of the minority spin.", "The remaining notes are on the crystal's structure and ground state.", "The magnetic order is undecided, since the lowest states are too close to rank with confidence.", "The ground state's Fermi level lies about 0.4 eV below a gap of about 1.6 eV, with 2 holes between them for every 18 atoms."]}, "run_times": {"this_property": ["r²SCAN+rVV10 single point with band energies, 5 runs (18 atoms, 512 k-points, spin-polarised): from 41 s (bands at 126 k-points) to 1.8 min (bands at 320 k-points) on 16 vCPUs, summing to 6.7 min.", "BoltzTraP2, band interpolation and Boltzmann transport, 3 runs (18 atoms, 8 bands): from 2 s (24 irreducible k-points) to 2 s (126 irreducible k-points) on 4 vCPUs (Intel Xeon), summing to 6 s.", "Together these used 1.8 vCPU-hours."]}}